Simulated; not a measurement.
{"reaction": "SiCl2(OCH3)2 + CH3OH → SiCl(OCH3)3 + HCl", "what": "Protolysis in the gas: the CH3O of CH3OH takes the place of Cl on Si, and that leaves with its H.", "about": "One reaction of two uncharged molecules in the gas. The first is a precursor for atomic layer or chemical vapour deposition, a fragment of one or the product of its earlier exchanges, and the other a co-reactant, etchant, by-product or radical that it may meet. Such reactions run where doses overlap, and are only analogues of those on a surface. The reaction was listed by rule, so the same pair may react faster in another way, and its molecules may never have been made. Each is taken as a monomer, though some, such as BH3 and many of Al's, dimerise. Formulas show which atoms are joined, and no multiple bonds.", "method": {"program": "PySCF 2.15.1, in Gaussian basis sets with density fitting. Elements beyond Kr have scalar-relativistic core potentials, and lighter ones no relativity.", "search": "The learned potential OrbMol-v2 searched each molecule's shapes, conformers and spins. It sought the path from random guesses with the bonds half made, and by drawing the free molecules together, and followed each saddle down on both sides. Isomers of one complex are taken to interconvert freely.", "structures": "The lowest few forms of each molecule and the lowest path's saddles were relaxed in ωB97X-D3(BJ), in def2-TZVP with def2-SVP on C and H. So were that path's intermediates, and the reactants' complex and the deepest one where the potential binds them by over 34 kJ/mol, in one whole spin. That functional also gave the harmonic vibrations (by finite differences), the dipoles, the Mayer bond orders and the Hirshfeld charges, whose free atoms are spherical, spin-restricted Hartree–Fock ones.", "energies": "Single points on those structures in def2-TZVPD, with no counterpoise correction. ωB97M-V is the main method, and each molecule has the spin that is lowest in it. Open shells are unrestricted, and so is a singlet saddle, pair's complex or molecule with a partly filled d shell, where ωB97X-D3(BJ) finds that lower. Those states were tested for stability only in that functional, from which the others start. The d⁰ molecules of Cr, Ru and Os were tested too, unless a doubt says otherwise, but are taken as open shells only where all four functionals prefer that by 8 kJ/mol or more, since exact exchange favours it. Other singlet molecules are restricted and untested. r²SCAN has no exact exchange, and usually puts barriers too low. Spin–orbit coupling is left out, but for the levels of free O, OH and halogen atoms, which are from separate first-order PBE0 runs in our DFT code.", "CCSD(T)": "On restricted Hartree–Fock orbitals with a frozen core, in def2-TZVPP, plus MP2's change on going to def2-QZVPP. It isn't extrapolated to a complete basis. Transition metals' outer s and p shells, and the d shells of Ga to Br and In to I, are correlated in these valence bases with no counterpoise correction, which overbinds their saddles and complexes (by up to 26 kJ/mol, or 39%, in a few tests in MP2).", "thermal_terms": "Ideal gases at 1 bar, of rigid rotors with unscaled harmonic vibrations, each in one conformer. The entropy of modes under about 100 cm⁻¹ is damped by Grimme's formula. All the methods share these terms.", "rates": "Transition-state theory from the free reactants over each saddle, with Eckart's tunnelling. That is in series with their meeting, as hard spheres 5 Å across, and with the products' parting, by detailed balance with such a meeting (or for a single product, with its falling apart at kT/h). They're forward rates, in the limit of high pressure, with any complex in a steady state. An error of 10 kJ/mol changes one eightfold at 300 °C. The shared entropies' error can be tenfold too, and isn't in the spread."}, "known_errors": ["Against measurements on small molecules, ωB97M-V missed three of our five marks. Its reaction enthalpies are off by 7 kJ/mol on average (8%) in 27 cases with no transition metal, which passed, and by 20 (24%) in 14 with one, which missed. Its 16 rates of abstraction are off threefold on average, which passed. Its 12 other rates are off twentyfold, and their changes between like cases by 106%, which missed. The worst are its only two of transition metals: Ti(NMe2)4 with NH3 is ten million times too slow, for no known reason, and Fe(CO)4 with H2, which changes spin, 20,000 times too fast. Its 20 activation energies are off by 7 kJ/mol (42%), which missed. In that order CCSD(T), which lacks that Ti case, is off by 6%, 16%, elevenfold, eightfold and 21%. Four more cases have no calculated rate. Nearly all the rates are of silanes and germanes, and none is of Mo, W, Ru, Rh or Ir, nor of an exchange between centres, a silylation, an addition to an oxo or a transfer of O.", "In 47 random cases with a rate, most of them small, a separate search from other random starts gave one over ten times higher in 1 (2%), by 300,000 times, and over ten times lower in 2.", "DFT refines only the potential's lowest saddle for a stage, unless that fails. "], "molecules": {"SiCl2(OCH3)2": {"spin": "singlet", "reacting_bonds": ["Si–Cl 2.04 Å, order 1.17"], "charges_e": ["Si +0.46"], "dipole_D": 0.12, "symmetry_number": 2}, "CH3OH": {"spin": "singlet", "reacting_bonds": ["H–O 0.96 Å, order 0.98"], "dipole_D": 1.78, "symmetry_number": 1}, "SiCl(OCH3)3": {"spin": "singlet", "reacting_bonds": ["Si–O 1.62 Å, order 1.25"], "charges_e": ["Si +0.51"], "dipole_D": 0.05, "symmetry_number": 3}, "HCl": {"spin": "singlet", "reacting_bonds": ["H–Cl 1.28 Å, order 0.99"], "dipole_D": 1.26, "symmetry_number": 1}}, "reaction_enthalpy_at_298_K_kJ_mol": {"ωB97M-V": -23.2, "PW6B95-D3(BJ)": -20.5, "PBE0-D3(BJ)": -16.5, "r²SCAN-D4": -21.7, "CCSD(T)": -26.4, "range": "9.9 kJ/mol, 46% of their mean size", "signs": "agree"}, "of_which_zero_point_kJ_mol": -8.7, "reaction_entropy_at_298_K_J_mol_K": -17.7, "ωB97M-V_reaction_free_energy_at_1_bar_kJ_mol": {"100 °C": -16.2, "200 °C": -13.8, "300 °C": -11.5, "400 °C": -9.2}, "paths": [{"whole_spin": "singlet", "tries": 208, "path": "The lowest found. A lower one may exist.", "stages": [{"saddle_between": "the reactants' complex and the products' complex, by descents on the potential, whose saddle is like this one", "imaginary_mode_cm-1": "48i", "enthalpy_over_the_free_reactants_at_298_K_kJ_mol": {"ωB97M-V": 55.6, "PW6B95-D3(BJ)": 56.5, "PBE0-D3(BJ)": 58.6, "r²SCAN-D4": 54.9, "CCSD(T)": 60.0, "range": "5.1 kJ/mol, 9% of their mean size", "signs": "agree"}, "of_which_zero_point_kJ_mol": 6.9, "entropy_at_298_K_J_mol_K": -175.9, "parting": ["Si–Cl 2.45 Å, order 0.62", "H–O 1.00 Å, order 0.80"], "forming": ["Si–O 1.83 Å, order 0.71", "H–Cl 1.93 Å, order 0.20"], "charge_on_the_first_reactants_atoms_e": -0.27, "structure_Å": "C 0.00 0.00 0.00; H 0.49 0.88 -0.44; H -0.07 0.13 1.09; H -1.02 -0.09 -0.41; O 0.80 -1.13 -0.32; Si 0.57 -2.72 -0.26; Cl 2.40 -3.23 -1.15; Cl -1.28 -2.42 1.31; O -0.37 -3.60 -1.24; C -1.76 -3.54 -1.51; H -1.92 -4.00 -2.49; H -2.12 -2.50 -1.54; H -2.33 -4.08 -0.74; C 1.57 -4.99 1.26; H 2.61 -4.96 0.91; H 1.51 -5.36 2.29; H 0.96 -5.61 0.58; O 1.06 -3.63 1.26; H 0.23 -3.50 1.81"}]}], "rates": {"°C": [100, 200, 300, 400], "log10_rate_constant_cm3_per_molecule_and_s": {"ωB97M-V": [-23.4, -21.6, -20.3, -19.5], "PW6B95-D3(BJ)": [-23.5, -21.7, -20.4, -19.5], "PBE0-D3(BJ)": [-23.8, -21.9, -20.6, -19.7], "r²SCAN-D4": [-23.3, -21.5, -20.3, -19.4], "CCSD(T)": [-24.0, -22.1, -20.8, -19.8], "range": [0.7, 0.6, 0.5, 0.4]}, "ωB97M-V_log10_chance_per_collision": [-14.0, -12.3, -11.1, -10.2], "ωB97M-V_limited_at_300_°C_by": "a saddle", "ωB97M-V_tunnelling_factor_at_the_highest_saddle": [1.0, 1.0, 1.0, 1.0]}, "doubts": ["Some of these results are doubtful; see the notes after them."], "notes_on_the_results": {"doubts": ["On the potential the singlet saddle's descent towards the reactants stops in a strained form, about 49 kJ/mol over them. The way between the two wasn't sought, so the barrier may be higher."]}, "run_times": ["search over shapes, conformers and spins, with the learned potential OrbMol-v2, 4 runs (2 to 17 atoms): 10 to 50 s each on 4 vCPUs (AMD EPYC).", "ωB97X-D3(BJ) relaxations and vibrations, and single points in four functionals, in PySCF, 2 runs (13 to 17 atoms): 560 to 909 s each on 8 vCPUs (AMD EPYC).", "ωB97X-D3(BJ) relaxations and vibrations, and single points in four functionals, in PySCF, 2 runs (2 to 6 atoms): 8 to 31 s each on 4 vCPUs (AMD EPYC).", "search for a reaction's path, with the learned potential OrbMol-v2, 2 runs (19 atoms): 378 to 780 s each on 16 vCPUs (AMD EPYC, Intel Xeon).", "ωB97X-D3(BJ) saddle search and vibrations, and single points in four functionals, in PySCF (19 atoms): 1,288 s on 8 vCPUs (Intel Xeon).", "CCSD(T) in a triple-zeta basis, and MP2 in that and a quadruple-zeta one, in PySCF, 2 runs (17 to 19 atoms): 2,920 to 4,910 s each on 32 vCPUs (AMD EPYC).", "CCSD(T) in a triple-zeta basis, and MP2 in that and a quadruple-zeta one, in PySCF (13 atoms): 1,202 s on 16 vCPUs (AMD EPYC).", "CCSD(T) in a triple-zeta basis, and MP2 in that and a quadruple-zeta one, in PySCF, 2 runs (2 to 6 atoms): 4 to 21 s each on 4 vCPUs (AMD EPYC)."]}